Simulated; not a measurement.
{"series": "Local modes of C_O–v_O(-2) across hosts", "what_changes": "the host", "about": "These values are gathered from the members' own records, and the series may have further members that aren't given here. A pair of members is compared in the methods that have both. The methods disagree on it if two put it in opposite orders, each by more than any stated margin, and it's otherwise too close to tell if one is within that margin. Signs are counted likewise. A percentage is null where the mean size is within the margin. Agreement between methods doesn't show that they're right.", "quantities": [{"quantity": "the harmonic wavenumber of the highest local vibrational mode of the defect's light atoms and their neighbours, in cm⁻¹", "methods_and_checks": ["Plane-wave PAW DFT in VASP, by finite displacements, in cells of 64 to 224 sites. Each method relaxes the defect itself, on one fixed lattice. A mode counts as local only outside the host's phonon bands, so a defect with none may still vibrate faster than one whose mode lies in a gap between them. Another method's value is for the mode that is highest in r²SCAN, though it may not be that method's own highest. It's r²SCAN's value times their ratio, which may be from a smaller cell or fewer k-points. A small v is a vacancy. For modes of heavier atoms, r²SCAN passed a check against 45 measured lines in semiconductors, with none in an oxide. It found no mode for one. Its harmonic values of the rest were 2.0% off on average and 9% at worst, and its changes between defects in one host were 8% off, with the right sign in 269 of the 270 that were over 3%. HSE06 was about 2% off, and PBEsol and RPBE 3 to 4% too low."], "members": [{"member": "polar orthorhombic HfO₂", "note": "In r²SCAN it lies 6% above the host's phonon bands, but so near them that the longest longitudinal optical waves, which the cell lacks, may reach it. The light atom with the largest share is C (79%), which is nearest to Hf at 2.09 Å and Hf at 2.10 Å.", "r²SCAN": 833.0, "HSE06": 836.0, "PBEsol": 811.0, "RPBE": 835.0}, {"member": "β-Ga₂O₃", "note": "In r²SCAN it lies 16% above the host's phonon bands. The light atom with the largest share is C (89%), which is nearest to Ga at 1.87 Å and Ga at 1.93 Å.", "r²SCAN": 935.0, "HSE06": 932.0, "PBEsol": 908.0, "RPBE": 932.0}], "agreement": {"margin": 10.0, "all methods": {"on_each_member's_sign": {"agree": 2, "disagree": 0}, "on_each_pair's_order": {"agree": 1, "disagree": 0}}, "HSE06 against r²SCAN": {"on_each_member's_sign": {"agree": 2, "disagree": 0}, "on_each_pair's_order": {"agree": 1, "disagree": 0}, "mean_difference": 0.0, "mean_absolute_difference_as_percent_of_the_mean_size": 0.3, "mean_absolute_difference_in_changes_between_members_as_percent_of_their_mean_size": 5.9}, "PBEsol against r²SCAN": {"on_each_member's_sign": {"agree": 2, "disagree": 0}, "on_each_pair's_order": {"agree": 1, "disagree": 0}, "mean_difference": -24.5, "mean_absolute_difference_as_percent_of_the_mean_size": 2.8, "mean_absolute_difference_in_changes_between_members_as_percent_of_their_mean_size": 4.9}, "RPBE against r²SCAN": {"on_each_member's_sign": {"agree": 2, "disagree": 0}, "on_each_pair's_order": {"agree": 1, "disagree": 0}, "mean_difference": -0.5, "mean_absolute_difference_as_percent_of_the_mean_size": 0.3, "mean_absolute_difference_in_changes_between_members_as_percent_of_their_mean_size": 4.9}}}]}